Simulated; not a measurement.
{"material": "Fm-3m BaSe(100) on I4/mmm Rb₂CaH₄(001)", "family": "junctions of semiconductors and insulators", "design": {"substrate": "Rb2CaH4", "film": "BaSe", "fit": 1}, "method": "One abrupt interface between two stoichiometric slabs in vacuum, at 0 K, with the film strained to the substrate. Indices are on the axes of each space group's standard setting. Each crystal was relaxed beforehand in r²SCAN+rVV10 in VASP. The learned potential PET-MAD ranked its faces and endings, and with D3 chose the arrangement, and but for magnetic metals and some other magnets set the film's thinning and inner displacements and each slab's far face, which DFT holds as they are. r²SCAN+rVV10 in our DFT code (PAW, 480 eV, dipole correction) relaxed up to 6 Å on each side of the interface, and the same atoms of each slab alone, for up to three pairs of endings. The values are those of the pair with the highest work of separation less the cost of its two cuts, which is the potential's less what the bare slabs gain in DFT. Band edges are those of the unstrained bulk crystals in HSE06, plus any spin–orbit shift from r²SCAN in VASP, lined up by the atoms' potentials in each slab's middle, and followed to the interface along any field there.", "check_against_measurements": {"summary": "The valence offsets were compared with published measurements on 103 pairs, whatever face was measured, and the conduction offsets on 40, many of them derived from measured gaps. They were 0.91 and 0.93 eV off (root mean square). Half of the valence offsets were within 0.38 eV, but 19 missed by over 1 eV, and the worst by 3.9 eV. Sorted afterwards, those with a face that is said to be made neutral by a partly filled plane, or with a warning of a field, did no better than predicting no change, and those with a gap of over 6 eV were about 1.2 eV off. The work and the dipole are unchecked. About a fifth of the library was added after this comparison: most of its magnets, ordered alloys and semimetals, every crystal of over 24 atoms, and those with Pr, Nd or a noble gas.", "properties": {"valence offset": {"bar": "missed, with a mean error in a change of 0.92 eV, against a bar of 0.35 and 1.76 for predicting no change", "least_change_taken_as_resolved": "0.95 eV"}, "conduction offset": {"bar": "missed, with a mean error in a change of 0.70 eV, against a bar of 0.35 and 1.42 for predicting no change", "least_change_taken_as_resolved": "0.95 eV"}}}, "known_limit": "Our DFT code often warns that a k-mesh, which is shifted off Γ, lacks the crystal's symmetry. For 107 bulk crystals with that warning, the HSE06 gaps were within 0.1 eV of VASP's. Its effect on the slabs is untested.", "warnings": ["Nothing tests how far the two crystals would react in time, or whether this interface could be grown. Other faces, endings or oxygen contents can give very different values."], "substrate": {"formula": "Rb2CaH4", "space_group": "I4/mmm", "lattice_lengths_A": [4.459, 4.459, 14.713], "face": "(001)", "cells_in_the_ending": 1, "outer_planes_before_relaxing": "RbH, CaH₂ at 2.3 Å", "on_the_relaxed_bare_face": "each element's outermost atom lies at a depth of 0.0 Å for H, 0.1 Å for Rb and 2.3 Å for Ca", "hse06_gap_eV": 4.43, "r2scan_rvv10_gap_without_spin_orbit_coupling_eV": 3.72, "spin_orbit_coupling_included": true, "bare_ionisation_energy_eV": 4.66, "bare_electron_affinity_eV": 0.23}, "film": {"formula": "BaSe", "space_group": "Fm-3m", "lattice_lengths_A": [6.609, 6.609, 6.609], "face": "(100)", "cells_in_the_ending": 1, "outer_planes_before_relaxing": "BaSe, BaSe at 3.3 Å", "on_the_relaxed_bare_face": "each element's outermost atom lies at a depth of 0.0 Å for Se and 0.0 Å for Ba", "note": "The lattice lengths are the unstrained crystal's, and the bare levels the strained film's.", "hse06_gap_eV": 2.67, "r2scan_rvv10_gap_without_spin_orbit_coupling_eV": 2.31, "spin_orbit_coupling_included": true, "bare_ionisation_energy_eV": 4.5, "bare_electron_affinity_eV": 1.83}, "fit": "1 cell of BaSe(100) on 1 of Rb₂CaH₄(001), with [01-1] along [010], in 19.9 Å² and 33 atoms; the film is strained by −4.6% and −4.6% in the plane and +1.5% along its normal", "values": {"valence_offset_eV": 1.1, "conduction_offset_eV": -0.65, "work_of_separation_J_per_m2": 0.55, "shortest_distance_across_A": 2.97, "interface_dipole_eV": 0.95, "alignment": "straddling (type I), with the lower conduction edge in BaSe and the higher valence edge in BaSe"}, "standard_errors": {}, "definitions": {"valence_offset_eV": "The film's valence edge less the substrate's.", "conduction_offset_eV": "The film's conduction edge less the substrate's.", "work_of_separation_J_per_m2": "The energy to part the interface into two relaxed slabs, with the film still strained.", "shortest_distance_across_A": "The shortest distance between an atom of the substrate and one of the film.", "interface_dipole_eV": "How far joining raises the film's levels against the substrate's, from where a common vacuum level puts them."}, "search": ["the learned potential PET-MAD, with D3's dispersion, relaxed 32 placings, and has a work of separation of 0.63 J/m² for this one", "Rb₂CaH₄ ends, before relaxing and in one cell of its face, in RbH, CaH₂ at 2.3 Å", "BaSe ends, before relaxing and in one cell of its face, in BaSe, BaSe at 3.3 Å"], "other_endings": [], "bonding": "shortest distance across 2.97 Å (Ba–H, the film's atom first); contacts within 1.17 times their covalent radii and 0.7 Å of both atoms' shortest: Se–Rb 5.0 per nm² at 3.31 Å", "structure": {"cell_A": [[4.459, 0.0, 0.0], [0.0, 4.459, 0.0], [0.0, 0.0, 53.76]], "symbols": "H Rb Ca H H Rb H H Rb Ca H H Rb H H Rb Ca H H Rb H Ba Se Ba Se Ba Se Ba Se Ba Se Ba Se", "substrate_atoms": 21, "positions_from_the_learned_potential_A": [[0.0, 4.45, 7.37], [2.23, 2.22, 7.46], [4.46, 0.0, 9.66], [2.23, 0.0, 9.68], [0.0, 2.23, 9.68], [2.23, 2.23, 11.83], [4.46, 4.46, 11.96], [2.23, 2.23, 14.71], [0.0, 0.0, 14.83], [2.23, 2.23, 17.01], [4.46, 2.23, 17.01], [2.23, 4.46, 17.01], [4.46, 4.46, 19.19], [2.23, 2.23, 19.31], [0.0, 0.0, 22.07], [2.23, 2.23, 22.19], [4.46, 0.0, 24.36], [2.23, 0.0, 24.36], [4.46, 2.23, 24.36], [2.22, 2.23, 26.41], [0.0, 4.46, 26.7], [2.23, 2.23, 46.38], [0.0, 4.46, 46.39], [0.0, 4.46, 43.08], [2.23, 2.23, 43.08], [2.23, 2.22, 39.72], [4.46, 4.45, 39.72], [4.46, 4.45, 36.37], [2.23, 2.22, 36.37], [2.22, 2.22, 33.01], [4.46, 4.45, 33.01], [4.46, 0.0, 29.63], [2.23, 2.23, 29.73]], "relaxed_positions_A": [[0.0, 4.45, 7.37], [2.23, 2.22, 7.46], [4.46, 0.0, 9.66], [2.23, 0.0, 9.68], [0.0, 2.23, 9.68], [2.23, 2.23, 11.83], [4.46, 4.46, 11.96], [2.23, 2.23, 14.71], [0.0, 0.0, 14.83], [2.23, 2.23, 17.01], [4.46, 2.23, 17.01], [2.23, 4.46, 17.01], [4.46, 4.46, 19.19], [2.23, 2.23, 19.31], [0.0, 0.0, 22.07], [2.23, 2.23, 22.19], [4.46, 0.0, 24.37], [2.23, 0.0, 24.33], [4.46, 2.23, 24.33], [2.22, 2.23, 26.43], [-0.0, 4.46, 26.69], [2.23, 2.23, 46.39], [0.0, 4.46, 46.4], [0.0, 4.46, 43.09], [2.23, 2.23, 43.09], [2.23, 2.22, 39.73], [4.46, 4.45, 39.73], [4.46, 4.45, 36.38], [2.23, 2.22, 36.38], [2.23, 2.22, 33.04], [4.46, 4.45, 33.0], [4.46, -0.0, 29.66], [2.23, 2.23, 29.73]], "largest_force_eV_per_A": 0.06}, "notes_on_the_results": {"warnings": ["In the slab of BaSe, the elements' potentials have shifted from the bulk's by amounts that differ by 0.36 eV, and their mean places its edges."]}, "run_times": ["structure search with the learned potential PET-MAD and D3 (33 atoms): 57 s on 16 vCPUs (Intel Xeon).", "r²SCAN+rVV10 potentials and edges of a bulk crystal in our DFT code, 2 runs (2 to 7 atoms): 7 to 9 s each on 16 vCPUs (AMD EPYC, Intel Xeon).", "HSE06 band edges of a bulk crystal in our DFT code, 2 runs (2 to 7 atoms): 6 to 9 s each on 16 vCPUs (AMD EPYC, Intel Xeon).", "r²SCAN+rVV10 relaxation of a slab in our DFT code, 3 runs (12 to 33 atoms): 19 to 55 s each on 16 vCPUs (Intel Xeon).", "r²SCAN+rVV10 single point of a slab in our DFT code, 3 runs (12 to 33 atoms): 19 to 65 s each on 16 vCPUs (Intel Xeon)."]}